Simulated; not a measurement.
{"formula": "Cs3Pt2O4", "space_group": "Cmcm", "property": "effective masses", "method": {"name": "r²SCAN without spin–orbit coupling or phonons, as the bare bands' conductivity masses, averaged over each edge's carriers at 300 K", "program": "The DFT code and BoltzTraP2 26.3.1"}, "notes": ["A carrier's mass is the harmonic mean over directions.", "The distance to the next band is the least at one k-point, among the states within 0.1 eV of the edge.", "The masses are averaged over magnetic domains.", "Spin–orbit coupling on its heavy atoms can change the masses markedly.", "The moments are held in their order, which a real crystal may have lost at 300 K. Another order, even of nearly the same energy, can halve or double a heavy mass.", "The remaining notes are on the crystal's structure and ground state.", "The ground state's band edges weren't searched for again with spin–orbit coupling, so its gap with that may be too wide. The ground state's two gaps alone don't show whether spin–orbit coupling has inverted the bands.", "With spin–orbit coupling a gap in r²SCAN is usually too narrow, unless the bands are inverted, so it needn't be nearer the real one than the gap without.", "r²SCAN can choose the wrong magnetic order, or give one to a crystal that really has none."], "caution": "Some of these results are doubtful; see the notes after them.", "values": {"electron_mass_mₑ": 13, "electron_masses_by_direction_mₑ": {"along c": 7.3, "along a": 16, "along b": 34}, "electron_density_of_states_mass_mₑ": 15, "effective_density_of_conduction_states_at_300_K_per_cm3": 1.5e+21, "distance_to_the_next_conduction_band_of_its_spin_eV": 0.0, "hole_mass_mₑ": 6.6, "hole_masses_by_direction_mₑ": {"along c": 3.2, "along b": 14, "along a": 14}, "hole_density_of_states_mass_mₑ": 6.4, "effective_density_of_valence_states_at_300_K_per_cm3": 4e+20, "distance_to_the_next_valence_band_of_its_spin_eV": 0.0}, "structure": {"cell": {"a": 6.433, "b": 10.45, "c": 11.791}, "sites": [["Cs", "4c", 0, 0.2838, 0.25], ["Cs", "8f", 0, 0.3492, 0.5765], ["Pt", "4a", 0, 0, 0], ["Pt", "4c", 0, 0.9313, 0.25], ["O", "16h", 0.1958, 0.0718, 0.616]], "relaxed_in": "r²SCAN", "starting_structure": "a guess, made by putting other elements into another crystal's structure, and relaxing or resizing it with learned potentials"}, "ground_state": {"method": "r²SCAN", "program": "dft", "energy_above_hull_meV_per_atom": 0, "magnetic_order": "antiferromagnetic"}, "notes_on_the_results": {"notes": ["Two bands of one spin meet at the conduction bottom, to within 5 meV.", "HSE06 puts a band edge in another valley, so the masses may differ from these.", "The gap of these bands, 0.29 eV, is well under HSE06's, 1.11, but HSE06 can overstate the gaps of such compounds, so either may be the nearer.", "The real crystal may be a metal, without these band edges.", "The magnetic cell is twice as large as the crystal's primitive cell. That folds the bands, so the next band can be the same one, brought from another wavevector.", "A check of the slopes at some points suggests that the interpolation makes the holes about 9% too heavy.", "The remaining notes are on the crystal's structure and ground state.", "In r²SCAN, a gap as narrow as this crystal's is often half the real one, or less."], "on_the_method": {"known_error": "We have no test on magnets or on bands as narrow as its electrons' and holes', whose masses depend strongly on the functional, and whose real carriers often hop as small polarons."}}, "run_times": {"this_property": ["r²SCAN single point with band energies, 6 runs (36 atoms, 128 k-points, spin-polarised): from 53 s (bands at 28 k-points) to 5.4 min (bands at 320 k-points) on 16 vCPUs, summing to 16 min.", "BoltzTraP2, band interpolation and Boltzmann transport (36 atoms, 18 bands, 440 irreducible k-points): 6 s on 4 vCPUs (AMD EPYC).", "Together these used 4.4 vCPU-hours."]}}